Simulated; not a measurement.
{"material": "amorphous Si₆₄Sc₂₇Sr₉ oxynitride with 32% N", "family": "silicate, aluminate and oxynitride glasses", "design": {"Al": 0, "Mg": 0, "Sr": 9, "La": 0, "Y": 0, "Sc": 27, "Ta": 0, "Ti": 0, "nitrogen": 32}, "nominal_atomic_percent": {"Si": 25.3, "Sc": 10.67, "Sr": 3.56, "O": 41.12, "N": 19.35}, "method": "One small cell of this glass, which a learned potential quenched from the melt. r²SCAN in the DFT code relaxed the atoms without spin, in a cell whose volume the potential had set, and HSE06 was run on the result. A gap lies between a cell's highest filled and lowest empty levels at Γ, so tail and defect states count. The formation energy is from the elements' crystals and O₂ and N₂ molecules, with no correction. The quench is many orders of magnitude faster than any real melt's, and the glass has no hydrogen or pores, so a deposited film may be denser or lighter. This composition may crystallise, unmix or lose nitrogen when it is really melted.", "check_against_measurements": "None of these values has been checked against measurements.", "atoms_in_the_cell": {"N": 15, "O": 33, "Sc": 9, "Si": 20, "Sr": 2}, "shows_crystalline_order": false, "formation_energy_ev_per_atom": -2.539, "r2scan_gap_ev": 3.385, "hse06_gap_ev": 4.537, "relaxation": {"converged": true, "steps": 8, "energy_change_ev": -0.123, "largest_force_left_ev_per_angstrom": 0.027}, "structure_from_the_learned_potential": {"cubic_cell_side_angstrom": 10.049, "positions_angstrom": {"N": [[5.344, 3.324, 1.531], [9.04, 2.391, 1.23], [4.85, 6.134, 0.274], [3.439, 1.442, 2.441], [7.994, 0.566, 6.485], [4.649, 6.98, 5.324], [6.756, 5.302, 5.078], [7.728, 2.931, 5.964], [6.113, 0.808, 1.427], [9.738, 8.816, 5.14], [8.793, 4.093, 3.581], [1.525, 6.707, 6.06], [4.382, 4.354, 5.82], [8.588, 6.942, 3.187], [6.202, 2.051, 8.402]], "O": [[5.785, 5.803, 7.717], [0.599, 5.605, 8.279], [9.261, 5.122, 6.181], [7.247, 8.048, 5.84], [0.952, 5.851, 3.411], [7.765, 9.333, 3.236], [8.594, 2.6, 8.641], [3.1, 6.96, 2.591], [5.248, 9.099, 3.369], [3.314, 3.984, 3.595], [0.402, 8.047, 9.877], [4.672, 10.023, 7.573], [2.564, 3.789, 1.202], [9.877, 5.438, 1.232], [3.381, 4.754, 8.348], [2.517, 8.839, 4.685], [9.204, 8.416, 7.711], [7.094, 4.699, 0.322], [3.641, 8.634, 0.9], [1.053, 2.64, 3.07], [0.442, 8.867, 2.568], [2.279, 6.465, 0.203], [9.528, 0.382, 9.465], [1.85, 9.005, 7.08], [6.437, 1.377, 4.116], [1.729, 4.054, 6.401], [3.778, 7.391, 8.194], [1.001, 2.675, 9.332], [7.8, 8.257, 9.822], [3.516, 2.3, 7.374], [5.751, 5.611, 2.695], [4.112, 1.386, 9.796], [9.012, 1.5, 3.942]], "Sc": [[5.342, 3.863, 3.858], [6.517, 7.25, 4.045], [0.949, 7.181, 1.676], [7.079, 2.619, 0.351], [3.284, 9.409, 2.846], [2.849, 5.893, 4.405], [3.903, 8.59, 6.405], [1.661, 7.45, 8.376], [1.303, 4.487, 10.017]], "Si": [[5.424, 5.662, 6.054], [7.576, 2.013, 7.443], [0.751, 5.341, 6.652], [4.441, 5.972, 8.66], [1.259, 8.375, 5.659], [9.198, 8.503, 3.503], [9.704, 1.966, 9.767], [8.466, 8.96, 6.317], [9.174, 8.881, 9.325], [7.827, 1.502, 5.034], [5.754, 4.949, 1.205], [3.592, 7.017, 1.046], [4.624, 1.475, 8.223], [3.277, 3.821, 6.944], [9.495, 2.633, 2.857], [9.459, 5.522, 2.889], [4.649, 1.757, 1.28], [2.566, 2.935, 2.566], [8.15, 4.398, 5.201], [6.392, 0.153, 2.948]], "Sr": [[5.619, 9.095, 9.66], [8.167, 5.981, 8.698]]}}, "structure_relaxed_by_dft": {"cubic_cell_side_angstrom": 10.049, "positions_angstrom": {"N": [[5.331, 3.291, 1.558], [8.976, 2.334, 1.25], [4.825, 6.116, 0.287], [3.396, 1.423, 2.423], [7.999, 0.587, 6.477], [4.641, 6.97, 5.326], [6.785, 5.341, 5.081], [7.737, 2.959, 5.967], [6.084, 0.784, 1.419], [9.735, 8.804, 5.128], [8.784, 4.095, 3.568], [1.56, 6.732, 6.076], [4.436, 4.333, 5.831], [8.611, 6.957, 3.129], [6.206, 2.045, 8.388]], "O": [[5.799, 5.831, 7.726], [0.622, 5.593, 8.273], [9.291, 5.138, 6.162], [7.204, 8.133, 5.759], [0.952, 5.849, 3.419], [7.798, 9.37, 3.2], [8.603, 2.611, 8.654], [3.104, 6.966, 2.616], [5.266, 9.128, 3.405], [3.314, 3.941, 3.634], [0.346, 8.026, 9.824], [4.68, 10.024, 7.548], [2.621, 3.837, 1.224], [9.892, 5.389, 1.233], [3.412, 4.741, 8.34], [2.521, 8.861, 4.702], [9.11, 8.409, 7.687], [7.068, 4.676, 0.353], [3.653, 8.629, 0.936], [1.037, 2.696, 3.008], [0.476, 8.878, 2.572], [2.255, 6.5, 0.217], [9.443, 0.372, 9.45], [1.83, 9.023, 7.09], [6.479, 1.412, 4.101], [1.761, 4.08, 6.377], [3.775, 7.393, 8.201], [1.004, 2.623, 9.434], [7.772, 8.232, 9.844], [3.5, 2.288, 7.366], [5.734, 5.576, 2.706], [4.121, 1.376, 9.783], [9.068, 1.508, 3.977]], "Sc": [[5.346, 3.838, 3.852], [6.514, 7.25, 4.05], [0.89, 7.196, 1.641], [7.053, 2.594, 0.368], [3.291, 9.391, 2.865], [2.845, 5.866, 4.389], [3.903, 8.586, 6.384], [1.669, 7.451, 8.364], [1.372, 4.458, 10.014]], "Si": [[5.446, 5.666, 6.057], [7.595, 2.028, 7.447], [0.771, 5.359, 6.648], [4.452, 5.976, 8.66], [1.254, 8.398, 5.665], [9.212, 8.52, 3.479], [9.675, 1.946, 9.793], [8.45, 8.983, 6.283], [9.117, 8.868, 9.293], [7.861, 1.532, 5.041], [5.72, 4.92, 1.215], [3.572, 7.012, 1.065], [4.624, 1.469, 8.209], [3.296, 3.814, 6.924], [9.48, 2.625, 2.848], [9.473, 5.518, 2.887], [4.629, 1.73, 1.281], [2.566, 2.938, 2.558], [8.172, 4.413, 5.194], [6.413, 0.173, 2.946]], "Sr": [[5.606, 9.098, 9.653], [8.212, 5.957, 8.823]]}}, "run_times": ["a learned potential's quench at 7 K/ps in LAMMPS, 4 melts to a run, 4 runs (399 to 400 atoms): 4,029 to 4,120 s each on 4 vCPUs (AMD EPYC).", "a learned potential's quench of 6 small cells in LAMMPS (81 atoms): 206 s on 4 vCPUs (AMD EPYC).", "r²SCAN relaxation, 6 runs (78 to 81 atoms): 35 to 63 s each on 16 vCPUs (Intel Xeon).", "r²SCAN single point, 6 runs (78 to 81 atoms): 7 to 12 s each on 16 vCPUs (Intel Xeon).", "HSE06 single point, 6 runs (78 to 81 atoms): 19 to 36 s each on 16 vCPUs (Intel Xeon)."]}